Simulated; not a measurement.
{"property": "how strain changes a point defect's energies", "host": "cuprite Cu2O", "formula": "Cu2O", "defect": "Na on a site of Cu paired with a vacancy of Cu", "symbol": "Na_Cu–v_Cu", "method": "Plane-wave PAW DFT, in a supercell of 120 sites with one k-point away from Γ, Gaussian smearing of 0.01 eV and no symmetry, at 0 K and without vibrations, dispersion or spin–orbit coupling. Each charge starts from its own lowest site, structure and spin, which a search of many sites, rebonded shapes and random moves had found in r²SCAN and HSE06, without strain and with an older build. HSE06 relaxed the atoms to 0.005 eV/Å without strain, and to 0.01 at each strain of the series. DD-r²SCAN and r²SCAN each moved the atoms again, without strain. Each method has its own lattice and elastic constants, and its cutoff's middle is 510 eV in HSE06, 570 eV in DD-r²SCAN and 570 eV in r²SCAN. DD-r²SCAN is a dielectric-dependent global hybrid on r²SCAN, whose 12.1% of exact exchange is the inverse of r²SCAN's optical permittivity. Each relaxed cell was searched for lower electronic states. A strained one starts from the unstrained structure and magnetic order, so another form may come lower under strain. Dipoles come from the stress less the perfect supercell's, averaged over the defect's own symmetry. Charged formation energies have Kumagai and Oba's correction, with r²SCAN's static permittivity and its slope in the strain. Their dipoles take the band edge's own slope, in place of the program's estimated offset.", "known_error": "Against measurements, and as a share of their mean size, HSE06 missed the volumes of 12 dopants in Si, Ge, GaAs and diamond by 20% on average, the pressure shifts of 16 levels in Si, Ge, GaAs and InP by 19%, and the traceless dipoles of 6 defects in Si and diamond by 26%, with every clear sign right. Most of those levels' shifts are largely the band's own. No other host was checked, and so no oxide or nitride.", "definitions": "Strain and stress are positive in tension. The conventional cell's a lies along x and its b in the plane of x and y, and tensors are listed as xx, yy, zz, yz, xz and xy. The elastic dipole is minus the formation energy's slope in the strain, with the atoms' chemical potentials fixed. The relaxation volume is that energy's slope in the pressure, where 1 Å³ is 6.24 meV/GPa. It's the crystal's change of volume at a fixed number of sites. An atom's listed neighbours are only its nearest, and may leave out bonds that are over about a tenth longer. So these volumes and the series leave out the new site that a vacancy's atom may take elsewhere, which its formation volume and enthalpy would include. A charged defect's values depend on where its electrons go, and have the Fermi level tied to the valence band's top unless they name the conduction band. Where a strain splits either edge, dipoles and slopes take its mean, while the series takes the highest valence state and the lowest conduction one. Under biaxial strain the crystal is a film on the named plane with a free face, and under uniaxial stress a bar along the named direction with free sides, both by linear elasticity. Slopes are for the printed orientation under each equivalent plane or direction. The series takes at each sign the one that lowers the energy most, as if the defect could turn. The values hold only for the printed form and its copies under the host's symmetry. Any form on an unlike site or along an unlike bond wasn't strained, though it can lie close in energy and have slopes of the other sign.", "notes": [], "host_crystal": {"space_group": "Pn-3m", "a_b_c_Å": {"HSE06": [4.282, 4.282, 4.282], "DD-r²SCAN": [4.249, 4.249, 4.249], "r²SCAN": [4.247, 4.247, 4.247]}, "volume_per_atom_Å3": {"HSE06": 13.08, "DD-r²SCAN": 12.78, "r²SCAN": 12.77}, "bulk_modulus_GPa": {"HSE06": 114, "DD-r²SCAN": 126, "r²SCAN": 128}, "elastic_constants_in_HSE06_GPa": {"C11": 127, "C12": 108, "C44": 13}, "band_gap_eV": {"HSE06": 1.97, "DD-r²SCAN": 1.83, "r²SCAN": 0.79}, "gap_under_pressure_meV_per_GPa": {"HSE06": 23.9, "DD-r²SCAN": 20.7, "r²SCAN": 18.2}, "dipole_to_add_per_unit_charge_for_the_conduction_band_in_HSE06_eV": [2.7, 2.7, 2.7, 0.0, 0.0, 0.0]}, "states": [{"charge": -1, "net_spin_μB": 0, "structure_in_HSE06": {"point_group_within_0.1_Å": "222", "in_words": "One Na lies between the sites, with 4 O at 2.34 to 2.35 Å and 4 Cu at 2.83 Å. A site of Cu, which in the perfect crystal has 2 neighbours at a mean 1.85 Å, is empty, with 2 O at 1.87 to 1.89 Å from its middle. A site of Cu, which in the perfect crystal has 2 neighbours at a mean 1.85 Å, is empty, with 2 O at 1.87 to 1.88 Å from its middle.", "nearest_atoms_Å": ["Na 0.00 0.00 0.00", "O 1.12 -0.07 -2.05", "O 1.12 0.07 2.05", "O -1.12 -2.06 -0.08", "O -1.12 2.06 0.07", "Cu 2.31 -1.15 -1.17", "Cu 2.31 1.15 1.17", "Cu -2.31 -1.18 -1.15", "Cu -2.31 1.18 1.15"]}, "Bader_charges_and_volumes_in_HSE06": "Na +0.87 e and 8.4 Å³; the perfect host's Cu +0.58 e and 14.2 Å³; the perfect host's O -1.16 e and 10.9 Å³", "elastic_dipole_eV": {"HSE06": [-2.3, -4.7, -4.7, 2.0, 0.0, 0.0], "DD-r²SCAN": [-4.4, -6.7, -6.7, 1.6, 0.0, 0.0], "r²SCAN": [-5.4, -7.5, -7.5, 1.4, 0.0, 0.0]}, "relaxation_volume_Å3": {"HSE06": -5.6, "DD-r²SCAN": -7.5, "r²SCAN": -8.5}, "relaxation_volume_with_the_Fermi_level_at_the_conduction_band_Å3": {"HSE06": -9.4, "DD-r²SCAN": -10.8, "r²SCAN": -11.5}, "slopes_of_the_formation_energy": {"meV_per_%_of_biaxial_strain": {"(0 0 1), (0 1 0)": {"HSE06": -10, "DD-r²SCAN": -6, "r²SCAN": -2}, "(1 0 0)": {"HSE06": 55, "DD-r²SCAN": 57, "r²SCAN": 56}}, "meV_per_%_of_strain_under_uniaxial_stress": {"[1 1 0], [1 0 1], [1 0 -1], [1 -1 0]": {"HSE06": -3, "DD-r²SCAN": -2, "r²SCAN": 0}, "[0 1 1]": {"HSE06": -8, "DD-r²SCAN": -7, "r²SCAN": -11}, "[0 1 -1]": {"HSE06": 45, "DD-r²SCAN": 39, "r²SCAN": 34}}}}], "agreement_of_the_methods": "Each of the defect's volumes and slopes has 3 methods. Of the 6 that aren't close to zero, they agree on every sign, and their range is a median 29% of the largest size.", "series_in_HSE06": {"hydrostatic_pressure": {"volume_change_%": [-1.5, 0.0, 1.5], "pressure_GPa": [1.77, 0.0, -1.64], "band_gap_eV": [2.007, 1.966, 1.925], "charge_-1": {"change_in_formation_energy_meV": [-74, 0, 43], "mean_distance_from_Na_to_its_4_nearest_O_Å": [2.302, 2.342, 2.383], "mean_distance_from_an_empty_site_of_Cu_to_its_neighbours_Å": [1.826, 1.879, 1.932]}}, "biaxial_strain_on_(0 0 1)_unless_another_is_named": {"strain_%": [-2.0, -1.0, 0.0, 1.0, 2.0], "stress_GPa": [-1.04, -0.52, 0.0, 0.51, 1.02], "volume_change_per_unit_strain": 0.3, "band_gap_eV": [1.921, 1.945, 1.966, 1.904, 1.847], "rise_of_the_valence_top_beyond_its_mean_slope_meV": [54, 27, 0, 51, 96], "charge_-1": {"plane": ["(1 0 0)", "(1 0 0)", null, "(0 0 1)", "(0 0 1)"], "change_in_formation_energy_meV": [-170, -84, 0, -62, -119], "mean_distance_from_Na_to_its_4_nearest_O_Å": [2.312, 2.327, 2.342, 2.348, 2.355], "mean_distance_from_an_empty_site_of_Cu_to_its_neighbours_Å": [1.857, 1.868, 1.879, 1.891, 1.905]}}, "uniaxial_stress_along_[1 1 0]_unless_another_is_named": {"strain_%": [-1.0, 0.0, 1.0], "stress_GPa": [-0.35, 0.0, 0.35], "volume_change_per_unit_strain": 0.1, "band_gap_eV": [1.945, 1.966, 1.945], "rise_of_the_valence_top_beyond_its_mean_slope_meV": [23, 0, 17], "charge_-1": {"direction": ["[0 1 -1]", null, "[0 1 1]"], "change_in_formation_energy_meV": [-68, 0, -26], "mean_distance_from_Na_to_its_4_nearest_O_Å": [2.336, 2.342, 2.343], "mean_distance_from_an_empty_site_of_Cu_to_its_neighbours_Å": [1.88, 1.879, 1.883]}}}, "run_times": ["HSE06 relaxation and search for lower states of the perfect supercell, in the DFT code (120 atoms): 37 s on one H200.", "HSE06 relaxation and search for lower states, in the DFT code (119 atoms): 38 s on one H100.", "HSE06 relaxations and searches for lower states under strain of the perfect supercell, in the DFT code, 4 runs (120 atoms): 68 to 123 s each on one H200.", "HSE06 relaxations and searches for lower states under strain of the perfect supercell, in the DFT code (120 atoms): 4,237 s on 16 vCPUs (Intel Xeon).", "HSE06 relaxations and searches for lower states under strain, in the DFT code (119 atoms): 244 s on one H100.", "DD-r²SCAN relaxation and search for lower states of the perfect supercell, in the DFT code (120 atoms): 50 s on one H100.", "DD-r²SCAN relaxation and search for lower states, in the DFT code (119 atoms): 45 s on one H100.", "r²SCAN relaxation and search for lower states of the perfect supercell, in the DFT code (120 atoms): 319 s on 8 vCPUs (AMD EPYC).", "r²SCAN relaxation and search for lower states, in the DFT code (119 atoms): 284 s on 8 vCPUs (AMD EPYC 9755)."]}